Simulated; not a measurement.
{"material": "F-43m TbNiSb(110) on Imma Zn₂SnO₄(100) [spinel (110)]", "family": "junctions of semiconductors and insulators", "design": {"substrate": "Zn2SnO4", "film": "TbNiSb", "fit": 1}, "method": "One abrupt interface between two stoichiometric slabs in vacuum, at 0 K, with the film strained to the substrate. Indices are on the axes of each space group's standard setting. Each crystal was relaxed beforehand in r²SCAN+rVV10 in VASP. The learned potential PET-MAD ranked its faces and endings, and with D3 chose the arrangement, and but for magnetic metals and some other magnets set the film's thinning and inner displacements and each slab's far face, which DFT holds as they are. r²SCAN+rVV10 in our DFT code (PAW, 480 eV, dipole correction) relaxed up to 6 Å on each side of the interface, and the same atoms of each slab alone, for up to three pairs of endings. The values are those of the pair with the highest work of separation less the cost of its two cuts, which is the potential's less what the bare slabs gain in DFT. Band edges are those of the unstrained bulk crystals in HSE06, plus any spin–orbit shift from r²SCAN in VASP, lined up by the atoms' potentials in each slab's middle, and followed to the interface along any field there.", "check_against_measurements": {"summary": "The valence offsets were compared with published measurements on 103 pairs, whatever face was measured, and the conduction offsets on 40, many of them derived from measured gaps. They were 0.91 and 0.93 eV off (root mean square). Half of the valence offsets were within 0.38 eV, but 19 missed by over 1 eV, and the worst by 3.9 eV. Sorted afterwards, those with a face that is said to be made neutral by a partly filled plane, or with a warning of a field, did no better than predicting no change, and those with a gap of over 6 eV were about 1.2 eV off. The work and the dipole are unchecked. About a fifth of the library was added after this comparison: most of its magnets, ordered alloys and semimetals, every crystal of over 24 atoms, and those with Pr, Nd or a noble gas.", "properties": {"valence offset": {"bar": "missed, with a mean error in a change of 0.92 eV, against a bar of 0.35 and 1.76 for predicting no change", "least_change_taken_as_resolved": "0.95 eV"}, "conduction offset": {"bar": "missed, with a mean error in a change of 0.70 eV, against a bar of 0.35 and 1.42 for predicting no change", "least_change_taken_as_resolved": "0.95 eV"}}}, "known_limit": "Where our DFT code holds a lanthanide's 4f shell in the core, it uses pslibrary's PAW files with an added f projector. That projector was set by agreement with VASP, so a repeat in VASP isn't wholly independent. Our DFT code often warns that a k-mesh, which is shifted off Γ, lacks the crystal's symmetry. For 107 bulk crystals with that warning, the HSE06 gaps were within 0.1 eV of VASP's. Its effect on the slabs is untested.", "warnings": ["The 4f electrons of Tb are held in the core, as for a trivalent atom, by pslibrary's PAW files with an added f projector that was set by agreement with VASP.", "Zn₂SnO₄ is a small ordered cell, which stands for a crystal whose mixed atoms are usually disordered. Its gap and band edges may differ from a random one's by a few tenths of an eV.", "Nothing tests how far the two crystals would react in time, or whether this interface could be grown. Other faces, endings or oxygen contents can give very different values."], "caution": "Some of these results are doubtful; see the notes after them.", "substrate": {"formula": "Zn2SnO4", "space_group": "Imma", "lattice_lengths_A": [5.984, 6.236, 8.66], "face": "(100)", "cells_in_the_ending": 1, "outer_planes_before_relaxing": "ZnO₂, Zn₂Sn₂O₄ at 1.5 Å, Zn₂O₄ at 3.0 Å (the cut goes through a plane of Zn₂O₄, and leaves it partly filled, with ZnO₂)", "on_the_relaxed_bare_face": "each element's outermost atom lies at a depth of 0.0 Å for O, 0.2 Å for Zn and 1.3 Å for Sn", "hse06_gap_eV": 2.82, "r2scan_rvv10_gap_without_spin_orbit_coupling_eV": 1.53, "spin_orbit_coupling_included": true, "bare_ionisation_energy_eV": 7.37, "bare_electron_affinity_eV": 4.56}, "film": {"formula": "TbNiSb", "space_group": "F-43m", "lattice_lengths_A": [6.316, 6.316, 6.316], "face": "(110)", "cells_in_the_ending": 1, "outer_planes_before_relaxing": "TbNiSb, TbNiSb at 2.2 Å", "on_the_relaxed_bare_face": "each element's outermost atom lies at a depth of 0.0 Å for Sb, 0.1 Å for Tb and 0.3 Å for Ni", "note": "The lattice lengths are the unstrained crystal's, and the bare levels the strained film's.", "hse06_gap_eV": 0.45, "r2scan_rvv10_gap_without_spin_orbit_coupling_eV": 0.43, "spin_orbit_coupling_included": true, "bare_ionisation_energy_eV": 3.79, "bare_electron_affinity_eV": 3.35}, "fit": "2 cells of TbNiSb(110) on 1 of Zn₂SnO₄(100), with [001] along [010], in 54.0 Å² and 172 atoms; the film is strained by −1.3% and −3.0% in the plane and +1.7% along its normal", "values": {"valence_offset_eV": 2.84, "conduction_offset_eV": 0.47, "work_of_separation_J_per_m2": 2.09, "shortest_distance_across_A": 2.22, "interface_dipole_eV": -0.75, "alignment": "a broken gap (type III), with the lower conduction edge in Zn₂SnO₄ and the higher valence edge in TbNiSb"}, "standard_errors": {"valence_offset_eV": 0.2, "conduction_offset_eV": 0.2, "interface_dipole_eV": 0.2}, "definitions": {"valence_offset_eV": "The film's valence edge less the substrate's.", "conduction_offset_eV": "The film's conduction edge less the substrate's.", "work_of_separation_J_per_m2": "The energy to part the interface into two relaxed slabs, with the film still strained.", "shortest_distance_across_A": "The shortest distance between an atom of the substrate and one of the film.", "interface_dipole_eV": "How far joining raises the film's levels against the substrate's, from where a common vacuum level puts them.", "standard_errors": "Rough allowances for tied endings, a field in a slab, charge in r²SCAN's bands or a semimetal's gap on the k-mesh. They aren't statistical, and leave out the method's own error."}, "search": ["the learned potential PET-MAD, with D3's dispersion, relaxed 30 placings of 2 pairs of endings, and has a work of separation of 2.13 J/m² for this one", "Zn₂SnO₄ ends, before relaxing and in one cell of its face, in ZnO₂, Zn₂Sn₂O₄ at 1.5 Å, Zn₂O₄ at 3.0 Å (the cut goes through a plane of Zn₂O₄, and leaves it partly filled, with ZnO₂)", "TbNiSb ends, before relaxing and in one cell of its face, in TbNiSb, TbNiSb at 2.2 Å", "Zn₂SnO₄'s indices are on its ordered cell's axes, and its (100) is the (110) face of its parent spinel", "the potential has no spin, and was given Y in place of Tb"], "other_endings": ["in the same DFT with Zn₂SnO₄ ending in ZnSnO₂, Zn₂O₄ at 1.5 Å, Zn₂Sn₂O₄ at 3.0 Å (the cut goes through a plane of Zn₂Sn₂O₄, and leaves it partly filled, with ZnSnO₂), which ranks 0.30 J/m² behind: valence offset +2.27 eV, conduction offset −0.10 eV, dipole −1.57 eV and work of separation 1.92 J/m², with a bare ionisation energy of 7.63 eV for Zn₂SnO₄ and Sb–O nearest across (its joined cell's furthest atom, of O, moved 1.61 Å; less sure, for a rearranged joined cell and the start of a reaction or of mixing)"], "bonding": "shortest distance across 2.22 Å (Ni–O, the film's atom first); contacts within 1.17 times their covalent radii and 0.7 Å of both atoms' shortest: Ni–O 1.9 per nm² at 2.22 Å, Tb–O 9.3 per nm² at 2.27–2.48 Å, Ni–Zn 3.7 per nm² at 2.49–2.59 Å, Sb–Zn 3.7 per nm² at 2.65–2.80 Å", "structure": {"cell_A": [[6.236, 0.0, 0.0], [0.0, 8.66, 0.0], [0.0, 0.0, 60.48]], "symbols": "Zn O O Zn Zn Sn Sn O O O O O O Zn Zn O O Zn Zn Sn Sn O O O O O O Zn Zn O O Zn Zn Sn Sn O O O O O O Zn Zn O O Zn Zn Sn Sn O O O O O O Zn Zn O O Zn Zn Sn Sn O O O O O O Zn Zn O O Zn Zn Sn Sn O O O O O O Zn Zn O O Zn Zn Sn Sn O O O O O O Zn Zn O O Zn Zn Sn Sn O O O O O O Zn Tb Ni Sb Tb Ni Sb Tb Ni Sb Tb Ni Sb Tb Ni Sb Tb Ni Sb Tb Ni Sb Tb Ni Sb Tb Ni Sb Tb Ni Sb Tb Ni Sb Tb Ni Sb Tb Ni Sb Tb Ni Sb Tb Ni Sb Tb Ni Sb Tb Ni Sb Tb Ni Sb Tb Ni Sb Tb Ni Sb", "substrate_atoms": 112, "positions_from_the_learned_potential_A": [[4.68, 6.55, 7.54], [4.68, 8.45, 7.33], [1.56, 8.48, 7.38], [1.56, 5.75, 9.13], [4.68, 2.84, 9.2], [0.04, 0.07, 8.61], [3.08, 0.07, 8.61], [0.08, 2.07, 8.84], [6.12, 6.5, 8.76], [3.04, 2.07, 8.84], [3.23, 6.5, 8.76], [1.56, 8.6, 10.13], [4.68, 8.62, 10.09], [1.56, 2.14, 10.2], [4.68, 6.6, 10.36], [1.56, 4.32, 10.42], [4.68, 4.37, 10.42], [4.68, 1.17, 11.73], [1.56, 7.49, 11.76], [3.12, 4.32, 11.81], [6.23, 4.32, 11.81], [3.21, 6.37, 11.79], [3.02, 2.28, 11.79], [6.14, 6.37, 11.79], [0.1, 2.28, 11.79], [4.68, 4.34, 13.19], [1.56, 4.32, 13.19], [4.68, 6.49, 13.29], [1.56, 2.16, 13.29], [4.68, 8.65, 13.38], [1.56, 0.01, 13.38], [1.56, 5.55, 14.78], [4.68, 3.11, 14.78], [0.0, 0.0, 14.78], [3.12, 0.0, 14.78], [0.11, 2.04, 14.78], [6.13, 6.62, 14.78], [3.01, 2.04, 14.78], [3.22, 6.62, 14.78], [1.56, 0.01, 16.18], [4.68, 8.65, 16.18], [1.56, 2.16, 16.28], [4.68, 6.49, 16.28], [1.56, 4.32, 16.38], [4.68, 4.34, 16.38], [4.68, 1.22, 17.78], [1.56, 7.44, 17.78], [3.12, 4.33, 17.78], [0.0, 4.33, 17.78], [3.22, 6.37, 17.78], [3.01, 2.29, 17.78], [6.13, 6.37, 17.78], [0.11, 2.29, 17.78], [4.68, 4.34, 19.18], [1.56, 4.32, 19.18], [4.68, 6.49, 19.27], [1.56, 2.16, 19.27], [4.68, 8.65, 19.37], [1.56, 0.01, 19.37], [1.56, 5.55, 20.77], [4.68, 3.11, 20.77], [0.0, 0.0, 20.77], [3.12, 0.0, 20.77], [0.11, 2.04, 20.77], [6.13, 6.62, 20.77], [3.01, 2.04, 20.77], [3.22, 6.62, 20.77], [1.56, 0.01, 22.17], [4.68, 8.65, 22.17], [1.56, 2.16, 22.26], [4.68, 6.49, 22.26], [1.56, 4.32, 22.36], [4.68, 4.34, 22.36], [4.68, 1.22, 23.76], [1.56, 7.44, 23.76], [3.12, 4.33, 23.76], [0.0, 4.33, 23.76], [3.22, 6.37, 23.76], [3.01, 2.29, 23.76], [6.13, 6.37, 23.76], [0.11, 2.29, 23.76], [4.68, 4.34, 25.16], [1.56, 4.32, 25.16], [4.68, 6.49, 25.26], [1.56, 2.16, 25.26], [4.68, 8.65, 25.35], [1.56, 0.01, 25.35], [1.55, 5.59, 26.67], [4.69, 3.1, 26.71], [6.23, 0.01, 26.78], [3.12, 8.65, 26.75], [0.12, 2.05, 26.83], [6.12, 6.63, 26.76], [3.05, 2.03, 26.68], [3.22, 6.62, 26.76], [1.56, 0.02, 28.2], [4.66, 0.02, 28.19], [1.65, 2.26, 28.08], [4.67, 6.5, 28.2], [1.53, 4.33, 28.25], [4.65, 4.29, 28.36], [4.41, 0.96, 30.02], [1.6, 7.42, 29.8], [3.05, 4.37, 29.73], [0.0, 4.32, 29.65], [3.3, 6.4, 29.72], [2.94, 2.32, 29.6], [6.11, 6.39, 29.69], [6.1, 2.26, 30.2], [4.63, 4.49, 31.17], [1.48, 4.36, 30.99], [1.66, 1.56, 30.93], [2.03, 0.54, 53.1], [0.35, 7.03, 52.88], [5.14, 0.54, 53.15], [5.1, 7.04, 50.79], [3.49, 0.54, 50.8], [1.98, 7.04, 50.81], [1.98, 0.54, 48.54], [0.4, 7.04, 48.54], [5.08, 0.54, 48.54], [5.1, 7.04, 46.27], [3.51, 0.54, 46.27], [1.96, 7.04, 46.26], [1.98, 0.54, 44.0], [0.4, 7.04, 43.99], [5.08, 0.54, 43.99], [5.1, 7.04, 41.72], [3.51, 0.54, 41.72], [1.96, 7.04, 41.72], [1.98, 0.54, 39.45], [0.4, 7.04, 39.45], [5.08, 0.54, 39.45], [5.18, 7.05, 37.06], [3.52, 0.54, 37.18], [2.05, 7.03, 37.35], [1.78, 0.34, 35.04], [6.12, 7.03, 34.22], [4.91, 0.56, 34.75], [4.82, 6.86, 31.46], [3.45, 0.56, 32.44], [1.84, 7.14, 32.58], [2.03, 4.87, 53.1], [0.35, 2.7, 52.88], [5.14, 4.87, 53.15], [5.1, 2.71, 50.79], [3.49, 4.87, 50.8], [1.98, 2.71, 50.81], [1.98, 4.87, 48.54], [0.4, 2.71, 48.54], [5.08, 4.87, 48.54], [5.1, 2.71, 46.27], [3.51, 4.87, 46.27], [1.96, 2.71, 46.26], [1.98, 4.87, 44.0], [0.4, 2.71, 43.99], [5.08, 4.87, 43.99], [5.1, 2.71, 41.72], [3.51, 4.87, 41.72], [1.96, 2.71, 41.72], [1.98, 4.87, 39.45], [0.4, 2.71, 39.45], [5.08, 4.87, 39.45], [5.08, 2.7, 37.17], [3.53, 4.88, 37.19], [1.93, 2.71, 37.18], [1.78, 5.09, 35.01], [0.32, 2.7, 34.91], [4.96, 4.85, 34.86], [5.32, 2.67, 32.34], [3.38, 4.9, 32.92], [2.25, 2.67, 33.23]], "relaxed_positions_A": [[4.68, 6.55, 7.54], [4.68, 8.45, 7.33], [1.56, 8.48, 7.38], [1.56, 5.75, 9.13], [4.68, 2.84, 9.2], [0.04, 0.07, 8.61], [3.08, 0.07, 8.61], [0.08, 2.07, 8.84], [6.12, 6.5, 8.76], [3.04, 2.07, 8.84], [3.23, 6.5, 8.76], [1.56, 8.6, 10.13], [4.68, 8.62, 10.09], [1.56, 2.14, 10.2], [4.68, 6.6, 10.36], [1.56, 4.32, 10.42], [4.68, 4.37, 10.42], [4.68, 1.17, 11.73], [1.56, 7.49, 11.76], [3.12, 4.32, 11.81], [6.23, 4.32, 11.81], [3.21, 6.37, 11.79], [3.02, 2.28, 11.79], [6.14, 6.37, 11.79], [0.1, 2.28, 11.79], [4.68, 4.34, 13.19], [1.56, 4.32, 13.19], [4.68, 6.49, 13.29], [1.56, 2.16, 13.29], [4.68, 8.65, 13.38], [1.56, 0.01, 13.38], [1.56, 5.55, 14.78], [4.68, 3.11, 14.78], [0.0, 0.0, 14.78], [3.12, 0.0, 14.78], [0.11, 2.04, 14.78], [6.13, 6.62, 14.78], [3.01, 2.04, 14.78], [3.22, 6.62, 14.78], [1.56, 0.01, 16.18], [4.68, 8.65, 16.18], [1.56, 2.16, 16.28], [4.68, 6.49, 16.28], [1.56, 4.32, 16.38], [4.68, 4.34, 16.38], [4.68, 1.22, 17.78], [1.56, 7.44, 17.78], [3.12, 4.33, 17.78], [0.0, 4.33, 17.78], [3.22, 6.37, 17.78], [3.01, 2.29, 17.78], [6.13, 6.37, 17.78], [0.11, 2.29, 17.78], [4.68, 4.34, 19.18], [1.56, 4.32, 19.18], [4.68, 6.49, 19.27], [1.56, 2.16, 19.27], [4.68, 8.65, 19.37], [1.56, 0.01, 19.37], [1.56, 5.55, 20.77], [4.68, 3.11, 20.77], [0.0, 0.0, 20.77], [3.12, 0.0, 20.77], [0.11, 2.04, 20.77], [6.13, 6.62, 20.77], [3.01, 2.04, 20.77], [3.22, 6.62, 20.77], [1.56, 0.01, 22.17], [4.68, 8.65, 22.17], [1.56, 2.16, 22.26], [4.68, 6.49, 22.26], [1.56, 4.32, 22.36], [4.68, 4.34, 22.36], [4.68, 1.22, 23.76], [1.56, 7.44, 23.76], [3.12, 4.33, 23.76], [0.0, 4.33, 23.76], [3.22, 6.37, 23.76], [3.01, 2.29, 23.76], [6.13, 6.37, 23.76], [0.11, 2.29, 23.76], [4.68, 4.34, 25.16], [1.56, 4.32, 25.16], [4.68, 6.49, 25.26], [1.56, 2.16, 25.26], [4.68, 8.65, 25.35], [1.56, 0.01, 25.35], [1.54, 5.59, 26.7], [4.68, 3.11, 26.74], [6.23, 0.01, 26.79], [3.12, 8.65, 26.75], [0.12, 2.05, 26.8], [6.12, 6.64, 26.75], [3.05, 2.03, 26.66], [3.22, 6.62, 26.74], [1.56, 0.03, 28.19], [4.65, 0.01, 28.17], [1.65, 2.27, 28.08], [4.66, 6.51, 28.23], [1.52, 4.32, 28.24], [4.64, 4.31, 28.35], [4.42, 0.93, 30.04], [1.59, 7.41, 29.84], [3.04, 4.37, 29.75], [-0.02, 4.33, 29.65], [3.29, 6.4, 29.73], [2.95, 2.33, 29.58], [6.1, 6.4, 29.7], [6.13, 2.25, 30.17], [4.63, 4.48, 31.14], [1.45, 4.39, 30.97], [1.67, 1.48, 30.87], [2.03, 0.54, 53.1], [0.35, 7.03, 52.88], [5.14, 0.54, 53.15], [5.09, 7.03, 50.8], [3.49, 0.54, 50.8], [1.97, 7.03, 50.82], [1.98, 0.54, 48.54], [0.39, 7.03, 48.54], [5.08, 0.54, 48.54], [5.1, 7.03, 46.27], [3.51, 0.54, 46.27], [1.96, 7.03, 46.27], [1.98, 0.54, 44.0], [0.39, 7.03, 44.0], [5.08, 0.54, 44.0], [5.1, 7.03, 41.73], [3.51, 0.54, 41.73], [1.96, 7.03, 41.73], [1.98, 0.54, 39.46], [0.39, 7.03, 39.46], [5.08, 0.54, 39.45], [5.16, 7.05, 37.07], [3.51, 0.53, 37.17], [2.04, 7.04, 37.33], [1.83, 0.35, 35.0], [6.24, 7.03, 34.35], [4.96, 0.55, 34.73], [4.88, 6.84, 31.58], [3.41, 0.57, 32.4], [1.88, 7.09, 32.61], [2.03, 4.87, 53.1], [0.35, 2.7, 52.88], [5.14, 4.87, 53.15], [5.09, 2.7, 50.8], [3.49, 4.87, 50.8], [1.97, 2.7, 50.82], [1.98, 4.87, 48.54], [0.39, 2.7, 48.54], [5.08, 4.87, 48.54], [5.1, 2.7, 46.27], [3.51, 4.87, 46.27], [1.96, 2.7, 46.27], [1.98, 4.87, 44.0], [0.39, 2.7, 44.0], [5.08, 4.87, 44.0], [5.1, 2.7, 41.73], [3.51, 4.87, 41.73], [1.96, 2.7, 41.73], [1.98, 4.87, 39.46], [0.39, 2.7, 39.46], [5.08, 4.87, 39.45], [5.08, 2.69, 37.17], [3.53, 4.88, 37.2], [1.94, 2.7, 37.18], [1.82, 5.03, 35.01], [0.36, 2.68, 34.93], [4.99, 4.86, 34.86], [5.31, 2.67, 32.34], [3.4, 4.88, 32.94], [2.21, 2.68, 33.16]], "largest_force_eV_per_A": 0.046}, "notes_on_the_results": {"warnings": ["The slab of Zn₂SnO₄ carries a field, by which its levels are put 0.20 eV lower at the interface than in its middle. The values are less sure for that.", "Zn₂SnO₄'s bare levels, and so the dipole, are those of its partly filled plane, and may be far from a real surface's. So may the line-up, where the crystals hardly bond.", "In r²SCAN's narrower gaps the two crystals' bands overlap, so charge that passes between them may make the offsets too small."]}, "run_times": ["structure search with the learned potential PET-MAD and D3 (172 atoms): 596 s on 16 vCPUs (AMD EPYC).", "r²SCAN+rVV10 potentials and edges of a bulk crystal in our DFT code, 2 runs (3 to 14 atoms): 6 to 10 s each on 16 vCPUs (AMD EPYC).", "HSE06 band edges of a bulk crystal in our DFT code (14 atoms): 15 s on 16 vCPUs (AMD EPYC).", "HSE06 band edges of a bulk crystal in our DFT code (3 atoms): 18 s on 16 vCPUs (AMD EPYC).", "r²SCAN+rVV10 relaxation of a slab in our DFT code, 5 runs (60 to 172 atoms): 126 to 2,811 s each on 16 vCPUs (Intel Xeon).", "r²SCAN+rVV10 single point of a slab in our DFT code, 5 runs (60 to 172 atoms): 136 to 548 s each on 16 vCPUs (Intel Xeon)."]}